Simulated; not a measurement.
{"formula": "SrSc4Al5", "space_group": "P4/mmm", "property": "Bader charges", "method": {"name": "r²SCAN, with Bader's analysis of the density", "program": "our DFT code", "known_error": "In our tests on over 100 crystals, our DFT code's and VASP's mean charges of an element differed by 0.01 e in the median, and by about 0.3 e at most, in perchlorates, where our DFT code's match a calculation with all the electrons."}, "notes": ["Sites are numbered by element in the order of the structure's list, and are given only where an element's atoms differ by 0.05 e or more.", "A Bader charge is not an oxidation state: in a salt it's usually smaller, and in an alloy it also counts how the atoms share the space.", "Our own script averages the atoms' charges, and gives any maximum of the density on a bond between two like atoms of a non-metal or metalloid to those atoms.", "Electrons between the atoms, as in an electride, count as an atom's unless the density has a maximum there."], "values": {"mean_charges_e": {"Sr": 1.14, "Sc": 1.3, "Al": -1.27}, "charges_of_unlike_sites_e": {"Al1": -1.3, "Al2": -1.28, "Al3": -1.23}, "mean_basin_volumes_Å3": {"Sr": 20.2, "Sc": 12.8, "Al": 27.8}}, "structure": {"cell": {"a": 3.462, "c": 17.575}, "sites": [["Sr", "1a", 0, 0, 0], ["Sc", "2g", 0, 0, 0.2213], ["Sc", "2g", 0, 0, 0.4073], ["Al", "1d", 0.5, 0.5, 0.5], ["Al", "2h", 0.5, 0.5, 0.1319], ["Al", "2h", 0.5, 0.5, 0.3143]], "relaxed_in": "r²SCAN", "starting_structure": "a guess, made by putting other elements into a known structure and scaling its cell"}, "ground_state": {"method": "r²SCAN", "program": "our DFT code", "energy_above_hull_meV_per_atom": 65, "magnetic_order": "none"}, "run_times": {"this_property": ["Our DFT code, r²SCAN single point with Bader charges (10 atoms, 392 k-points): 22 s on 4 vCPUs (AMD EPYC)."]}}